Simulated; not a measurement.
{"property": "nucleation of a metal on a surface: a small cluster, flat against heaped", "metal": "Pd", "atoms": 6, "substrate": "Cu(111)", "series": ["Pd clusters on Cu(111), by the number of atoms", "Clusters of 6 atoms on Cu(111), by the metal", "Clusters of 6 Pd atoms, by the substrate"], "slab": "The slab was cut from the bulk crystal, and its lowest 32 atoms are held. Its cell has 64 atoms.", "method": "Plane-wave PAW DFT, with a dipole correction, a 3×3 k-mesh and 0.15 eV of Gaussian smearing, from which the energies are extrapolated to none. r²SCAN+rVV10 (cutoff 450 eV) chose the structures. RPBE (420 eV) and PBEsol (420 eV) relaxed those again wherever they give a value, with no wider search. Each of these has its own lattice constant. In the DFT code each final energy had a search for lower electronic states with collinear spins, which doesn't try every magnetic order. There is no spin–orbit, zero-point or thermal term, and no vibrations were calculated. The free atom is in each method's lowest state, which needn't be the real atom's.", "search": "The learned potentials PET-MAD-S v1.6.0 and PET-OMat-S v1.0.0 (with D3) relaxed 200 random, grown and altered starts, and any that split or came within 4.3 Å of its periodic image was dropped. r²SCAN+rVV10 at 450 eV on a 2×2 k-mesh shifted off Γ began to relax 17 of their low structures, and went on with 7, of which 3 had the full settings. A potential also chose some of the relaxations' steps, but every structure here ends on DFT's own forces (at most 0.06 eV/Å, or 0.08 in the other relaxed methods).", "definitions": "A cluster is heaped if an atom sits on top of others, or stands over 1.2 Å above one and clearly further from the slab, so an upright one counts. Any other is called flat, and can be tilted, puckered or even three-dimensional. Either may be a saddle. One under which a bond of the slab has parted counts apart, as reacted. Reactions, alloying and defects weren't searched for. But for their difference, the energies are of the lower of flat and heaped, and a positive binding is a gain.", "known_errors": "This method missed our own marks against measurements. In r²SCAN+rVV10, dimers' binding on metals had a median error of 47% (0.09 eV; always guessing the measured median gives 34%), too strong in 6 of 14, with the right sign in 10 of 11 changes over 0.1 eV. Lone atoms' binding, nearly all on metals, had a median error of 26% (0.53 eV; always guessing the measured median gives 15%), too strong in 21 of 26, with the right sign in 48 of 62 changes over 0.1 eV. Whether the flat cluster of six is the lower gave the observed wetting in 50 of 59 pairs, and wrongly said 'wets' in 9 and 'does not wet' in 0, while guessing that metals alone are wetted gets 50. No nitride, silica or passivated face was among these. A search of twice the effort from another seed, on 25 random pairs of this sort, ended over 0.1 eV lower for 8 of 129 structures and as much higher for 1 (by at most 1.2 eV, or 11% of that one's binding against free atoms). It found 6 forms that the first hadn't, and missed 3. With a denser mesh (and a metal one layer thicker) or a wider sheet, the binding per atom of 12 clusters of four against free atoms moved by at most 0.09 eV (2%). Heaped less flat moved by at most 0.11 eV (10% of its mean size), but for one case whose new search missed the lowest heap, by 2.0 eV.", "doubts": ["Bulk Pd is magnetic in r²SCAN+rVV10 and RPBE, which the real metal isn't.", "Some of these results are doubtful; see the notes after them."], "energies_eV": {"heaped less flat, for the whole cluster (positive if flat is lower)": {"r²SCAN+rVV10": 0.94, "RPBE": 0.74, "PBEsol": 0.88}, "binding per atom, against lone adatoms": {"r²SCAN+rVV10": 0.5, "RPBE": 0.34, "PBEsol": 0.53}, "binding of the last atom, against a lone adatom": {"r²SCAN+rVV10": 0.77, "RPBE": 0.52, "PBEsol": 0.81}, "energy per atom over the bulk metal": {"r²SCAN+rVV10": 0.4, "RPBE": 0.23, "PBEsol": 0.44}, "binding per atom, against free atoms": {"r²SCAN+rVV10": 4.04, "RPBE": 2.86, "PBEsol": 4.0}, "binding against two clusters, of 4 and 2 atoms": {"r²SCAN+rVV10": 1.09, "RPBE": 0.72, "PBEsol": 1.15}, "binding against two clusters, of 3 and 3 atoms": {"r²SCAN+rVV10": 1.16, "RPBE": 0.75, "PBEsol": 1.21}}, "agreement_on_the_sign": {"heaped less flat, for the whole cluster (positive if flat is lower)": "all 3 methods agree", "binding per atom, against lone adatoms": "all 3 methods agree"}, "structures_in_r²SCAN+rVV10": {"surface_cell_ang": [[10.07, 0.0], [5.04, 8.72]], "flat": {"shape": "planar", "raised_atoms": 0, "distances_between_neighbours_ang": [2.68, 2.68, 2.68, 2.68, 2.69, 2.69, 2.76, 2.76, 2.76], "each_atom's_nearest_in_the_slab_ang": ["Cu 2.50, Cu 2.51, Cu 2.58", "Cu 2.50, Cu 2.51, Cu 2.58", "Cu 2.43, Cu 2.54, Cu 2.54", "Cu 2.50, Cu 2.51, Cu 2.58", "Cu 2.43, Cu 2.54, Cu 2.54", "Cu 2.43, Cu 2.54, Cu 2.54"], "heights_over_the_clean_slab's_highest_atom_but_H_ang": [2.05, 2.05, 2.0, 2.05, 2.0, 2.0], "largest_move_of_a_slab_atom_but_H_ang": 0.1, "bader_charge_e": -1.02, "atoms'_Hirshfeld_moments_muB": [0.0, 0.0, 0.0, 0.0, 0.0, 0.0], "moment_of_the_cell_muB": 0.0, "work_function_eV": 4.62, "binding_within_the_cluster_lifted_off_and_frozen_eV": 9.96, "binding_of_that_frozen_cluster_to_the_slab_eV": 14.3, "distance_to_its_periodic_image_ang": 4.7, "atoms_from_its_middle_ang": ["Pd 0.00 -1.59 0.03", "Pd -1.38 0.80 0.03", "Pd 2.68 -1.55 -0.03", "Pd 1.38 0.80 0.02", "Pd 0.00 3.10 -0.03", "Pd -2.68 -1.55 -0.02"], "nearest_slab_atoms_ang": ["Cu 3.81 -2.21 -2.08", "Cu 0.00 4.40 -2.08", "Cu -3.82 -2.20 -2.08", "Cu 1.28 -2.23 -2.03", "Cu -1.29 2.22 -2.03", "Cu 2.57 0.00 -2.03", "Cu 1.29 2.22 -2.03", "Cu -2.57 0.00 -2.03", "Cu -1.28 -2.23 -2.03", "Cu 0.00 0.00 -2.00", "Cu 5.03 -0.02 -1.92", "Cu 2.49 4.37 -1.92", "Cu 2.53 -4.35 -1.93", "Cu 3.77 2.18 -1.95"]}, "heaped": {"shape": "three-dimensional", "raised_atoms": 1, "distances_between_neighbours_ang": [2.63, 2.64, 2.64, 2.71, 2.71, 2.72, 2.72, 2.73, 2.73, 2.89], "each_atom's_nearest_in_the_slab_ang": ["Cu 2.41, Cu 2.53, Cu 2.58", "Cu 2.41, Cu 2.53, Cu 2.57", "Cu 2.44, Cu 2.51, Cu 2.54", "Cu 2.44, Cu 2.51, Cu 2.51", "Cu 2.44, Cu 2.51, Cu 2.54", "Cu 3.11"], "heights_over_the_clean_slab's_highest_atom_but_H_ang": [2.02, 2.02, 1.97, 1.92, 1.97, 3.24], "largest_move_of_a_slab_atom_but_H_ang": 0.22, "bader_charge_e": -0.85, "atoms'_Hirshfeld_moments_muB": [0.0, 0.0, 0.0, 0.0, 0.0, 0.0], "moment_of_the_cell_muB": 0.0, "work_function_eV": 4.6, "binding_within_the_cluster_lifted_off_and_frozen_eV": 11.28, "binding_of_that_frozen_cluster_to_the_slab_eV": 12.04, "distance_to_its_periodic_image_ang": 5.5, "atoms_from_its_middle_ang": ["Pd -0.88 -2.18 -0.17", "Pd -2.33 0.32 -0.17", "Pd 1.77 -1.60 -0.22", "Pd 1.95 1.13 -0.27", "Pd -0.50 2.33 -0.22", "Pd -0.01 -0.01 1.05"], "nearest_slab_atoms_ang": ["Cu -3.26 -0.44 -2.26", "Cu -2.02 -2.60 -2.26", "Cu 0.64 1.80 -2.31", "Cu 1.88 -0.34 -2.31", "Cu 3.21 1.86 -2.24", "Cu -1.96 1.80 -2.19", "Cu 0.57 -2.59 -2.19", "Cu 3.11 -2.58 -2.15", "Cu -0.68 3.99 -2.15", "Cu -0.63 -0.36 -1.98", "Cu -0.68 -4.70 -2.10", "Cu -4.42 1.77 -2.10", "Cu 4.33 -0.39 -2.08", "Cu 1.83 3.95 -2.08"]}}, "lone_adatom": {"binding_against_the_free_atom_eV": {"r²SCAN+rVV10": 3.55, "RPBE": 2.52, "PBEsol": 3.47}, "in_r²SCAN+rVV10": {"each_atom's_nearest_in_the_slab_ang": ["Cu 2.43, Cu 2.43, Cu 2.43"], "heights_over_the_clean_slab's_highest_atom_but_H_ang": [1.89], "largest_move_of_a_slab_atom_but_H_ang": 0.07, "bader_charge_e": -0.2, "atoms'_Hirshfeld_moments_muB": [0.0], "moment_of_the_cell_muB": 0.0, "work_function_eV": 4.66}}, "free_atom's_unpaired_electrons": {"r²SCAN+rVV10": 0.0, "RPBE": 0.0, "PBEsol": 0.0}, "bulk_metal_cohesive_energy_eV": {"r²SCAN+rVV10": 4.44, "RPBE": 3.09, "PBEsol": 4.44}, "clean_slab_in_r²SCAN+rVV10": {"work_function_eV": 4.93}, "other_runs": "Those of the lone adatom, the clean slab and the other references are in this pair's record of two atoms, and each smaller cluster's in its own.", "notes_on_the_results": {"doubts": ["With 4 and 6 Pd a learned potential gave a lower structure that came too near its periodic image, such as an endless chain, so a larger cell may hold a lower and longer shape."]}, "run_times": ["search for a cluster's structures on the learned potential PET-MAD-S v1.6.0 (70 atoms): 446 s on 8 vCPUs (Intel Xeon).", "search for a cluster's structures on the learned potential PET-OMat-S v1.0.0 (70 atoms): 300 s on 8 vCPUs (AMD EPYC).", "r²SCAN+rVV10 points of a first look at a cluster (first steps chosen on PET-MAD-S v1.6.0, corrected to them), in the DFT code, 12 runs (70 atoms): 87 to 153 s each on 8 vCPUs (AMD EPYC 9755, Intel Xeon).", "r²SCAN+rVV10 points of a first look at a cluster (first steps chosen on PET-OMat-S v1.0.0, corrected to them), in the DFT code, 5 runs (70 atoms): 85 to 151 s each on 8 vCPUs (AMD EPYC 9755, Intel Xeon).", "r²SCAN+rVV10 points that relax a cluster (first steps chosen on PET-MAD-S v1.6.0, corrected to them), in the DFT code, 2 runs (70 atoms): 313 to 440 s each on 8 vCPUs (AMD EPYC 9755, Intel Xeon).", "r²SCAN+rVV10 points that relax a cluster, with the search for lower states (first steps chosen on PET-MAD-S v1.6.0, corrected to them), in the DFT code, 3 runs (70 atoms): 550 to 947 s each on 16 vCPUs (AMD EPYC, AMD EPYC 9755, Intel Xeon).", "RPBE points that relax a cluster, with the search for lower states (first steps chosen on PET-MAD-S v1.6.0, corrected to them), in the DFT code, 2 runs (70 atoms): 364 to 481 s each on 16 vCPUs (AMD EPYC, AMD EPYC 9755).", "PBEsol points that relax a cluster, with the search for lower states (first steps chosen on PET-MAD-S v1.6.0, corrected to them), in the DFT code, 2 runs (70 atoms): 238 to 283 s each on 16 vCPUs (Intel Xeon).", "r²SCAN+rVV10 single points of a cluster lifted off its slab, with the search for lower states, in the DFT code, 2 runs (6 atoms): 213 to 269 s each on 8 vCPUs (AMD EPYC 9755)."]}